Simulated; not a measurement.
{"formula": "ScMnCo4", "space_group": "F-43m", "property": "magnetocrystalline anisotropy and orbital moments", "method": {"name": "r²SCAN with spin–orbit coupling, by second variation with a local stand-in for r²SCAN's exchange–correlation kernel in the spins' response", "program": "dft", "known_error": "We haven't tested its orbital moments against measurements."}, "notes": ["Orbital moments are means over a site's atoms, within atomic spheres, in second variation, and positive where parallel to the atom's spin.", "The finest k-mesh has 512 points, with 55 empty bands and a smearing of 0.1 eV.", "The remaining notes are on the crystal's structure and ground state.", "r²SCAN can give a metal moments that are too large, or that the real one lacks, and can choose the wrong order."], "structure": {"cell": {"a": 6.781}, "sites": [["Sc", "4a", 0, 0, 0], ["Mn", "4c", 0.25, 0.25, 0.25], ["Co", "16e", 0.6246, 0.6246, 0.6246]], "relaxed_in": "r²SCAN", "starting_structure": "a guess, made by putting other elements into another crystal's structure, and relaxing or resizing it with learned potentials"}, "values": {"anisotropy_constant_MJ_per_m3": null, "spin_magnetisation_T": 1.51, "orbital_moments_μB": {"spins along a": {"Sc": -0.009, "Mn": 0.01, "Co": 0.082}}}, "ground_state": {"method": "r²SCAN", "program": "dft", "energy_above_hull_meV_per_atom": 0, "magnetic_order": "ferromagnetic"}, "notes_on_the_results": {"notes": ["Spin–orbit coupling is added to the collinear state by second variation. In r²SCAN the spin moments within atomic spheres are Sc −0.36, Mn 3.86, Co 1.85 μB.", "The crystal and its order are cubic, so to second order in the coupling no direction is favoured. The fourth-order constant that is left isn't calculated. In a metal it is usually some hundredths of a MJ/m³, but can be much more where an atom has a large orbital moment."]}, "run_times": {"this_property": ["r²SCAN single point with force-theorem magnetic anisotropy (6 atoms, 8×8×8 k-mesh, spin-polarised): 47 s on 4 vCPUs (AMD EPYC)."]}}